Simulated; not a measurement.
{"series": "Local modes of Al_Y–v_O in bixbyite Y₂O₃, by charge", "what_changes": "the charge", "about": "These values are gathered from the members' own records, and the series may have further members that aren't given here. A pair of members is compared in the methods that have both. The methods disagree on it if two put it in opposite orders, each by more than any stated margin, and it's otherwise too close to tell if one is within that margin. Signs are counted likewise. A percentage is null where the mean size is within the margin. Agreement between methods doesn't show that they're right.", "quantities": [{"quantity": "the harmonic wavenumber of the highest local vibrational mode of the defect's light atoms and their neighbours, in cm⁻¹", "methods_and_checks": ["Plane-wave PAW DFT in VASP, by finite displacements, in cells of 64 to 224 sites. Each method relaxes the defect itself, on one fixed lattice. A mode counts as local only outside the host's phonon bands, so a defect with none may still vibrate faster than one whose mode lies in a gap between them. Another method's value is for the mode that is highest in r²SCAN, though it may not be that method's own highest. It's r²SCAN's value times their ratio, which may be from a smaller cell or fewer k-points. A small v is a vacancy. For modes of heavier atoms, r²SCAN passed a check against 45 measured lines in semiconductors, with none in an oxide. It found no mode for one. Its harmonic values of the rest were 2.0% off on average and 9% at worst, and its changes between defects in one host were 8% off, with the right sign in 269 of the 270 that were over 3%. HSE06 was about 2% off, and PBEsol and RPBE 3 to 4% too low."], "members": [{"member": "-2", "note": "In r²SCAN it lies 5% above the host's phonon bands, but so near them that the longest longitudinal optical waves, which the cell lacks, may reach it. The light atom with the largest share is Al (15%), which is nearest to O at 1.83 Å and O at 1.83 Å.", "r²SCAN": 652.0, "HSE06": 647.0, "PBEsol": 618.0, "RPBE": 631.0}, {"member": "0", "note": "In r²SCAN it lies 1% above the host's phonon bands, but so near them that the longest longitudinal optical waves, which the cell lacks, may reach it. It's mostly a motion of the atoms about the light ones. The defect has another mode, which lies higher and above the bands, but has no value here.", "r²SCAN": 626.0, "HSE06": 622.0, "PBEsol": 597.0, "RPBE": 609.0}, {"member": "+1", "note": "In r²SCAN it lies 4% above the host's phonon bands, but so near them that the longest longitudinal optical waves, which the cell lacks, may reach it. The light atom with the largest share is Al (16%), which is nearest to O at 1.83 Å and O at 1.85 Å.", "r²SCAN": 646.0, "HSE06": 641.0, "PBEsol": 616.0, "RPBE": 632.0}, {"member": "+2", "note": "In r²SCAN it lies 7% above the host's phonon bands. The light atom with the largest share is Al (34%), which is nearest to O at 1.82 Å and O at 1.83 Å. Its form may be metastable in r²SCAN.", "r²SCAN": 665.0, "HSE06": 669.0, "PBEsol": 635.0}], "agreement": {"margin": 10.0, "all methods": {"on_each_member's_sign": {"agree": 4, "disagree": 0}, "on_each_pair's_order": {"agree": 5, "disagree": 0, "too_close_to_tell": 1}}, "HSE06 against r²SCAN": {"on_each_member's_sign": {"agree": 4, "disagree": 0}, "on_each_pair's_order": {"agree": 5, "disagree": 0, "too_close_to_tell": 1}, "mean_difference": -2.5, "mean_absolute_difference_as_percent_of_the_mean_size": 0.7, "mean_absolute_difference_in_changes_between_members_as_percent_of_their_mean_size": 22.8}, "PBEsol against r²SCAN": {"on_each_member's_sign": {"agree": 4, "disagree": 0}, "on_each_pair's_order": {"agree": 5, "disagree": 0, "too_close_to_tell": 1}, "mean_difference": -30.8, "mean_absolute_difference_as_percent_of_the_mean_size": 4.8, "mean_absolute_difference_in_changes_between_members_as_percent_of_their_mean_size": 12.2}, "RPBE against r²SCAN": {"on_each_member's_sign": {"agree": 3, "disagree": 0}, "on_each_pair's_order": {"agree": 2, "disagree": 0, "too_close_to_tell": 1}, "mean_difference": -17.3, "mean_absolute_difference_as_percent_of_the_mean_size": 2.7, "mean_absolute_difference_in_changes_between_members_as_percent_of_their_mean_size": 26.9}}}]}